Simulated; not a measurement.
{"formula": "FrLaMnTe3", "space_group": "Cmcm", "property": "magnetic ground state among collinear orders", "method": {"name": "r²SCAN+rVV10", "program": "dft", "known_error": "On insulators without a U in our tests, it told rightly whether a magnet has a net moment or is an antiferromagnet in 124 of 135, missed measured ordered moments by 0.4 μB on average, and gave an order to 9 of 22 that really have none."}, "notes": ["The moments are spins alone, and a site's is that within a sphere whose radius is about 0.4 of its atom's shortest bond.", "The values with spin–orbit coupling rest on a further run, with no atom moved and the spins started along c. All the others leave it out.", "Nearly all the compounds of Fr from which the hull is built are copies of like elements' compounds, so a missing competing phase is likelier than usual.", "Without a U, the gap in r²SCAN+rVV10 of a compound with moments on an open d shell can be several times too narrow.", "With spin–orbit coupling a gap in r²SCAN+rVV10 is usually too narrow, so it needn't be nearer the real one than the gap without."], "caution": "Some of these results are doubtful; see the notes after them.", "structure": {"cell": {"a": 4.61, "b": 16.871, "c": 12.258}, "sites": [["Fr", "4c", 0, 0.2592, 0.25], ["La", "4a", 0, 0, 0], ["Mn", "4c", 0, 0.5406, 0.25], ["Te", "4c", 0, 0.9454, 0.25], ["Te", "8f", 0, 0.3742, 0.5627]], "relaxed_in": "r²SCAN+rVV10", "starting_structure": "a guess, made by putting other elements into a structure that a learned potential had relaxed, and scaling its cell"}, "values": {"magnetic_order": "antiferromagnetic", "kind_of_order_is_decided_in_this_method": true, "net_moment_μB_per_formula_unit": 0.0, "site_moments_μB": {"Mn": [4.31, -4.31]}, "with_spin_orbit": {"sizes_of_spin_moments_μB": {"Mn": 4.31}}, "without_it_on_the_same_k_points": {"sizes_of_spin_moments_μB": {"Mn": 4.31}}, "list_of_orders": [{"order": "the ground state's order (spins opposed in all of the Mn–Mn pairs at 4.63 Å, none at 6.28 Å and half at 8.75 Å)", "energy_meV_per_magnetic_atom": -35}, {"order": "spins opposed in all of the Mn–Mn pairs at 4.63 Å, half at 6.28 Å and half at 8.75 Å", "energy_meV_per_magnetic_atom": -30}, {"order": "spins opposed in all of the Mn–Mn pairs at 4.63 Å, all at 6.28 Å and half at 8.75 Å", "energy_meV_per_magnetic_atom": -25}, {"order": "spins opposed in none of the Mn–Mn pairs at 4.63 Å, all at 6.28 Å and none at 8.75 Å", "energy_meV_per_magnetic_atom": -18.4}, {"order": "parallel spins", "energy_meV_per_magnetic_atom": 0}]}, "ground_state": {"method": "r²SCAN+rVV10", "program": "dft", "energy_above_hull_meV_per_atom": 9}, "notes_on_the_results": {"notes": ["By their coarse meshes of k-points, the list's energies can be several meV off.", "Spins are opposed in all of the Mn–Mn pairs at 4.61 Å and in none at 6.28 Å. The spins form alternating (110) layers, 4.4 Å apart.", "This is the lowest state found from nine collinear starts. The list's distances and energies, per Mn, are from rougher runs with fewer k-points, on the structure relaxed from parallel spins. With the two compared states relaxed and with the full k-points, this state lies 35 meV per Mn below parallel spins. The list leaves out further states, from −17.7 up.", "The ground state's band edges weren't searched for again with spin–orbit coupling, so its gap with that may be too wide."]}}